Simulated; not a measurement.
{"material": "I4/mcm Nb₅Ge₃(211) on R-3m MgAl₂Se₄(0001)", "family": "metals on semiconductors and insulators", "design": {"substrate": "MgAl2Se4", "film": "Nb5Ge3", "fit": 1}, "method": "One abrupt interface between two stoichiometric slabs in vacuum, at 0 K, with the film strained to the substrate. Indices are on the axes of each space group's standard setting. Each crystal was relaxed beforehand in r²SCAN+rVV10 in VASP. The learned potential PET-MAD ranked its faces and endings, and with D3 chose the arrangement, and but for magnetic metals and some other magnets set the film's thinning and inner displacements and each slab's far face, which DFT holds as they are. r²SCAN+rVV10 in our DFT code (PAW, 480 eV, dipole correction) relaxed up to 6 Å on each side of the interface, and the same atoms of each slab alone, for up to three pairs of endings. The values are those of the pair with the highest work of separation less the cost of its two cuts, which is the potential's less what the bare slabs gain in DFT. Band edges are those of the unstrained bulk crystals in HSE06, plus any spin–orbit shift from r²SCAN in VASP, lined up by the atoms' potentials in each slab's middle, and followed to the interface along any field there.", "check_against_measurements": {"summary": "The barriers were compared with published measurements on 249 pairs, whatever face was measured and with a pair's two barriers related by its measured gap, and were 0.45 eV off for electrons and 0.53 for holes (root mean square), with the largest misses on wide gaps. Their differences between two substrates under one metal beat predicting none, though for electrons only narrowly without the gaps of over 5 eV, but those between two metals on one substrate didn't: they were 0.44 eV off against 0.38, though 70% of those measured at 0.2 eV or more had the right sign. The works were compared with those of 62 pairs, mostly from liquid drops on ceramics or glass and then raised by 28% (the median by which the solid metals' calculated surface energies exceed their liquids' measured surface tensions), and were 0.76 J/m² too high on average, most of all on nitrides, SiC and diamond, and their differences were worse than predicting none (1.04 against 0.54 J/m²). The dipole is unchecked. Where two metals' barriers were calculated to differ by 0.65 eV or more, the measured difference was typically a third of that, so a ranking of metals is the calculation's, and may not hold in real contacts. The 25 electron barriers that were calculated at 0.6 eV or less, with 1.5 eV or more for holes, were 0.5 eV too low on average. About a fifth of the library was added after this comparison: most of its magnets, ordered alloys and semimetals, every crystal of over 24 atoms, and those with Pr, Nd or a noble gas. Eleven electron barriers with those metals, seven of them Cr's, were then 0.77 eV off, or 0.43 without Cr on BN, which was 2.2 eV too low. Three more were stopped unfinished.", "properties": {"electron barrier": {"bar": "missed, with an error in a change of substrate of 0.63 eV, against a bar of 0.40 and 1.31 for predicting no change", "least_change_taken_as_resolved": "0.65 eV"}, "hole barrier": {"bar": "missed, with an error in a change of substrate of 0.80 eV, against a bar of 0.40 and 1.71 for predicting no change", "least_change_taken_as_resolved": "0.8 eV"}}, "failed": {"a barrier's change between two metals on one substrate": "an error of 0.44 eV, against a bar of 0.40 and 0.38 for predicting no change", "work of separation": "an error in a change of 1.04 J/m², against a bar of 0.45 and 0.54 for predicting no change"}}, "known_limit": "Against measurements of liquid metals on crystals with a gap, this method's works of separation did worse than predicting no change. They are those of ideal, clean faces, and can be many times the measured ones, above all on diamond, SiC and nitrides. Our DFT code often warns that a k-mesh, which is shifted off Γ, lacks the crystal's symmetry. For 107 bulk crystals with that warning, the HSE06 gaps were within 0.1 eV of VASP's. Its effect on the slabs is untested.", "warnings": ["Nothing tests how far the two crystals would react in time, or whether this interface could be grown. Other faces, endings or oxygen contents can give very different values."], "substrate": {"formula": "MgAl2Se4", "space_group": "R-3m", "lattice_lengths_A": [3.874, 3.874, 38.571], "face": "(0001)", "cells_in_the_ending": 1, "outer_planes_before_relaxing": "Se, Al at 1.1 Å", "on_the_relaxed_bare_face": "each element's outermost atom lies at a depth of 0.0 Å for Se, 1.1 Å for Al and 4.8 Å for Mg", "hse06_gap_eV": 1.96, "r2scan_rvv10_gap_without_spin_orbit_coupling_eV": 1.75, "spin_orbit_coupling_included": true, "bare_ionisation_energy_eV": 5.39, "bare_electron_affinity_eV": 3.43}, "film": {"formula": "Nb5Ge3", "space_group": "I4/mcm", "lattice_lengths_A": [10.162, 10.162, 5.123], "face": "(211)", "cells_in_the_ending": 1, "outer_planes_before_relaxing": "Nb₂Ge₂, NbGe₂ at 0.8 Å, Nb₃ at 1.4 Å, Nb₃ at 2.1 Å", "on_the_relaxed_bare_face": "each element's outermost atom lies at a depth of 0.0 Å for Ge and 0.2 Å for Nb", "note": "The lattice lengths are the unstrained crystal's, and the bare levels the strained film's.", "bare_work_function_eV": 4.22}, "fit": "1 cell of Nb₅Ge₃(211) on 6 of MgAl₂Se₄(0001), with [1-1-1] along [1-210], in 78.0 Å² and 148 atoms; the film is strained by +3.8% and −3.5% in the plane and +0.4% along its normal", "values": {"electron_barrier_eV": 0.23, "hole_barrier_eV": 1.73, "work_of_separation_J_per_m2": 0.51, "shortest_distance_across_A": 2.8, "interface_dipole_eV": 0.56}, "standard_errors": {"work_of_separation_J_per_m2": 0.01, "electron_barrier_eV": 0.02, "hole_barrier_eV": 0.02, "interface_dipole_eV": 0.05, "shortest_distance_across_A": 0.05}, "definitions": {"electron_barrier_eV": "The substrate's conduction edge less the Fermi level.", "hole_barrier_eV": "The Fermi level less the substrate's valence edge.", "work_of_separation_J_per_m2": "The energy to part the interface into two relaxed slabs, with the film still strained.", "shortest_distance_across_A": "The shortest distance between an atom of the substrate and one of the film.", "interface_dipole_eV": "How far joining raises the film's levels against the substrate's, from where a common vacuum level puts them.", "standard_errors": "Rough allowances for tied endings, a field in a slab, charge in r²SCAN's bands or a semimetal's gap on the k-mesh. They aren't statistical, and leave out the method's own error."}, "search": ["the learned potential PET-MAD, with D3's dispersion, relaxed 48 placings of 3 pairs of endings, and has a work of separation of 0.60 J/m² for this one", "MgAl₂Se₄ ends, before relaxing and in one cell of its face, in Se, Al at 1.1 Å", "Nb₅Ge₃ ends, before relaxing and in one cell of its face, in Nb₂Ge₂, NbGe₂ at 0.8 Å, Nb₃ at 1.4 Å, Nb₃ at 2.1 Å"], "other_endings": ["in the same DFT with Nb₅Ge₃ ending in NbGe₂, Nb₃ at 0.8 Å, Nb₃ at 1.5 Å, NbGe₂ at 2.1 Å, which ranks 0.01 J/m² behind: electron barrier 0.27 eV, hole barrier 1.69 eV, dipole +0.66 eV and work of separation 0.49 J/m², with a bare work function of 4.36 eV for Nb₅Ge₃ and Nb–Se nearest across (its joined cell's furthest atom, of Ge, moved 0.37 Å)", "in the same DFT with Nb₅Ge₃ ending in NbGe, NbGe₂ at 0.7 Å, Nb₃ at 1.3 Å, Nb₃ at 2.1 Å (the cut goes through a plane of Nb₂Ge₂, and leaves it partly filled, with NbGe), which ranks 0.03 J/m² behind: electron barrier 0.43 eV, hole barrier 1.53 eV, dipole +0.47 eV and work of separation 0.39 J/m², with a bare work function of 4.33 eV for Nb₅Ge₃ and Nb–Se nearest across (its joined cell's furthest atom, of Ge, moved 0.32 Å)", "another pair of endings ties with the first, in this ranking or in the potential's alone, so its values could have come first"], "bonding": "shortest distance across 2.80 Å (Nb–Se, the film's atom first); contacts within 1.17 times their covalent radii and 0.7 Å of both atoms' shortest: Nb–Se 2.6 per nm² at 2.80–2.90 Å", "structure": {"cell_A": [[-7.748, 0.0, 0.0], [1.937, -10.065, 0.0], [0.0, 0.0, 51.2]], "symbols": "Se Al Se Mg Se Al Se Se Al Se Mg Se Al Se Se Al Se Mg Se Al Se Se Al Se Mg Se Al Se Se Al Se Mg Se Al Se Se Al Se Mg Se Al Se Se Al Se Mg Se Al Se Se Al Se Mg Se Al Se Se Al Se Mg Se Al Se Se Al Se Mg Se Al Se Se Al Se Mg Se Al Se Se Al Se Mg Se Al Se Ge Nb Ge Nb Nb Nb Nb Nb Nb Nb Ge Ge Nb Ge Ge Nb Ge Nb Ge Nb Nb Nb Nb Nb Nb Nb Ge Ge Nb Ge Ge Nb Ge Nb Ge Nb Nb Nb Nb Nb Nb Nb Ge Ge Nb Ge Ge Nb Ge Nb Ge Nb Nb Nb Nb Nb Nb Nb Ge Ge Nb Ge Ge Nb", "substrate_atoms": 84, "positions_from_the_learned_potential_A": [[-1.93, -5.61, 6.63], [-3.87, -4.49, 7.69], [-3.87, -4.47, 9.98], [-1.94, -5.59, 11.41], [-1.94, -3.36, 12.84], [-3.87, -6.71, 15.13], [-1.94, -5.59, 16.18], [-1.94, -3.36, 19.5], [-1.94, -5.59, 20.55], [-1.94, -5.59, 22.84], [-3.87, -6.71, 24.27], [-3.86, -4.46, 25.76], [-3.82, -4.47, 28.04], [-3.86, -6.71, 29.05], [-3.87, -2.25, 6.63], [-5.81, -1.13, 7.69], [-5.81, -1.12, 9.98], [-3.87, -2.24, 11.41], [-3.87, -0.0, 12.84], [-5.81, -3.36, 15.13], [-3.87, -2.24, 16.18], [-3.87, -0.0, 19.5], [-3.87, -2.24, 20.55], [-3.87, -2.24, 22.84], [-5.81, -3.36, 24.27], [-5.81, -1.14, 25.74], [-5.86, -1.11, 28.02], [-5.8, -3.39, 29.14], [-5.81, -5.61, 6.63], [0.0, -4.49, 7.69], [0.0, -4.47, 9.98], [-5.81, -5.59, 11.41], [-5.81, -3.36, 12.84], [-0.0, -6.71, 15.13], [-5.81, -5.59, 16.18], [-5.81, -3.36, 19.5], [-5.81, -5.59, 20.55], [-5.81, -5.59, 22.84], [-0.0, -6.71, 24.27], [-0.01, -4.46, 25.71], [-0.0, -4.5, 28.0], [-0.01, -6.74, 28.98], [0.0, -2.25, 6.63], [-1.93, -1.13, 7.69], [-1.94, -1.12, 9.98], [-0.0, -2.24, 11.41], [-0.0, -0.0, 12.84], [-1.94, -3.36, 15.13], [0.0, -2.24, 16.18], [-0.0, -0.0, 19.5], [-0.0, -2.24, 20.55], [0.0, -2.24, 22.84], [-1.94, -3.36, 24.27], [-1.95, -1.11, 25.73], [-1.87, -1.12, 28.0], [-1.87, -3.32, 29.11], [0.0, -8.96, 6.63], [-1.93, -7.84, 7.69], [-1.94, -7.83, 9.98], [-0.0, -8.95, 11.41], [-0.0, -6.71, 12.84], [-1.94, -10.07, 15.13], [0.0, -8.95, 16.18], [-0.0, -6.71, 19.5], [-0.0, -8.95, 20.55], [0.0, -8.95, 22.84], [-3.87, 0.0, 24.27], [-1.94, -7.84, 25.69], [-1.95, -7.79, 27.95], [-1.95, -10.06, 29.05], [-3.87, -8.96, 6.63], [-5.81, -7.84, 7.69], [-5.81, -7.83, 9.98], [-3.87, -8.95, 11.41], [-3.87, -6.71, 12.84], [1.94, -10.07, 15.13], [-3.87, -8.95, 16.18], [-3.87, -6.71, 19.5], [-3.87, -8.95, 20.55], [-3.87, -8.95, 22.84], [0.0, 0.0, 24.27], [-5.8, -7.84, 25.69], [-5.8, -7.83, 27.97], [-5.81, -10.04, 29.1], [-2.88, -4.51, 44.53], [-5.49, -4.67, 44.33], [-0.65, -9.54, 44.57], [-0.17, -0.27, 43.74], [-3.44, -1.96, 43.88], [1.08, -7.36, 43.64], [-3.16, -9.71, 43.22], [-0.64, -5.07, 43.13], [-3.84, -6.53, 42.97], [-6.13, -2.7, 42.83], [-1.44, -7.66, 43.04], [-1.18, -2.36, 42.38], [-3.48, -3.88, 41.88], [-5.99, -5.17, 41.8], [-5.26, -8.53, 41.79], [-0.06, -9.76, 41.82], [-4.28, -1.28, 41.29], [-6.95, -1.04, 41.04], [-2.08, -6.04, 41.02], [0.28, -7.12, 40.69], [-2.8, -8.61, 40.63], [-0.38, -3.97, 40.4], [-4.58, -6.38, 39.92], [-2.13, -1.73, 39.71], [-5.29, -3.26, 39.66], [-5.75, -9.34, 39.31], [-2.85, -4.32, 39.31], [-0.7, -9.07, 39.01], [-4.93, -0.54, 38.52], [0.3, -1.81, 38.48], [0.97, -5.16, 38.43], [-1.53, -6.43, 38.38], [-3.84, -7.96, 37.9], [1.22, -7.69, 37.59], [-3.61, -2.65, 37.59], [-1.19, -3.72, 37.21], [-4.34, -5.23, 37.19], [-1.88, -0.59, 36.98], [-6.12, -2.98, 36.52], [-1.68, -8.42, 36.33], [-4.86, -9.93, 36.26], [0.48, -5.95, 35.9], [-4.39, -0.94, 35.92], [-2.21, -5.7, 35.58], [-4.5, -7.21, 35.1], [0.75, -8.47, 35.04], [-0.54, -1.72, 34.94], [-3.06, -3.08, 34.98], [-5.34, -4.59, 34.52], [-0.31, -4.22, 34.21], [-3.18, -9.26, 34.19], [-2.72, -0.38, 33.89], [-5.83, -1.85, 33.77], [-1.43, -7.26, 33.55], [-5.56, -9.63, 33.14], [-3.18, -4.98, 32.92], [-6.32, -6.57, 32.95], [-1.08, -2.59, 32.34], [-3.9, -7.56, 32.25], [-3.71, -2.39, 32.21], [-6.1, -3.87, 31.93], [-0.7, -5.26, 31.84], [0.03, -8.76, 31.83], [-2.34, -9.84, 31.78]], "relaxed_positions_A": [[-1.93, -5.61, 6.63], [-3.87, -4.49, 7.69], [-3.87, -4.47, 9.98], [-1.94, -5.59, 11.41], [-1.94, -3.36, 12.84], [-3.87, -6.71, 15.13], [-1.94, -5.59, 16.18], [-1.94, -3.36, 19.5], [-1.94, -5.59, 20.55], [-1.94, -5.59, 22.84], [-3.87, -6.71, 24.27], [-3.88, -4.46, 25.73], [-3.87, -4.47, 28.02], [-3.89, -6.7, 29.03], [-3.87, -2.25, 6.63], [-5.81, -1.13, 7.69], [-5.81, -1.12, 9.98], [-3.87, -2.24, 11.41], [-3.87, 0.0, 12.84], [-5.81, -3.36, 15.13], [-3.87, -2.24, 16.18], [-3.87, 0.0, 19.5], [-3.87, -2.24, 20.55], [-3.87, -2.24, 22.84], [-5.81, -3.36, 24.27], [-5.82, -1.14, 25.73], [-5.89, -1.13, 28.01], [-5.87, -3.39, 29.1], [-5.81, -5.61, 6.63], [0.0, -4.49, 7.69], [0.0, -4.47, 9.98], [-5.81, -5.59, 11.41], [-5.81, -3.36, 12.84], [0.0, -6.71, 15.13], [-5.81, -5.59, 16.18], [-5.81, -3.36, 19.5], [-5.81, -5.59, 20.55], [-5.81, -5.59, 22.84], [0.0, -6.71, 24.27], [-0.0, -4.47, 25.71], [-0.05, -4.51, 27.99], [-0.02, -6.74, 29.01], [0.0, -2.25, 6.63], [-1.93, -1.13, 7.69], [-1.94, -1.12, 9.98], [0.0, -2.24, 11.41], [0.0, 0.0, 12.84], [-1.94, -3.36, 15.13], [0.0, -2.24, 16.18], [0.0, 0.0, 19.5], [0.0, -2.24, 20.55], [0.0, -2.24, 22.84], [-1.94, -3.36, 24.27], [-1.95, -1.1, 25.7], [-1.93, -1.12, 27.99], [-1.94, -3.32, 29.06], [0.0, -8.96, 6.63], [-1.93, -7.84, 7.69], [-1.94, -7.83, 9.98], [0.0, -8.95, 11.41], [0.0, -6.71, 12.84], [-1.94, -10.07, 15.13], [0.0, -8.95, 16.18], [0.0, -6.71, 19.5], [0.0, -8.95, 20.55], [0.0, -8.95, 22.84], [-3.87, 0.0, 24.27], [-1.94, -7.84, 25.69], [-1.97, -7.8, 27.97], [-1.99, -10.07, 29.05], [-3.87, -8.96, 6.63], [-5.81, -7.84, 7.69], [-5.81, -7.83, 9.98], [-3.87, -8.95, 11.41], [-3.87, -6.71, 12.84], [1.94, -10.07, 15.13], [-3.87, -8.95, 16.18], [-3.87, -6.71, 19.5], [-3.87, -8.95, 20.55], [-3.87, -8.95, 22.84], [0.0, 0.0, 24.27], [-5.81, -7.84, 25.69], [-5.82, -7.84, 27.97], [-5.84, -10.06, 29.09], [-2.83, -4.51, 44.58], [-5.44, -4.68, 44.38], [-0.6, -9.54, 44.61], [-0.13, -0.27, 43.79], [-3.39, -1.96, 43.93], [1.13, -7.36, 43.69], [-3.12, -9.71, 43.27], [-0.6, -5.07, 43.18], [-3.79, -6.53, 43.02], [-6.09, -2.7, 42.88], [-1.4, -7.66, 43.09], [-1.13, -2.36, 42.43], [-3.43, -3.88, 41.93], [-5.94, -5.17, 41.85], [-5.21, -8.53, 41.84], [-0.02, -9.76, 41.87], [-4.24, -1.28, 41.33], [-6.91, -1.04, 41.08], [-2.04, -6.04, 41.07], [0.32, -7.12, 40.74], [-2.75, -8.61, 40.68], [-0.33, -3.97, 40.45], [-4.54, -6.38, 39.97], [-2.08, -1.73, 39.76], [-5.25, -3.26, 39.71], [-5.7, -9.34, 39.36], [-2.81, -4.32, 39.36], [-0.65, -9.07, 39.05], [-4.89, -0.54, 38.57], [0.35, -1.81, 38.52], [1.02, -5.16, 38.48], [-1.49, -6.43, 38.43], [-3.8, -7.96, 37.95], [1.26, -7.69, 37.64], [-3.57, -2.65, 37.64], [-1.15, -3.72, 37.26], [-4.3, -5.23, 37.23], [-1.83, -0.59, 37.03], [-6.07, -2.98, 36.57], [-1.64, -8.41, 36.37], [-4.81, -9.91, 36.29], [0.54, -5.93, 35.93], [-4.34, -0.94, 35.96], [-2.15, -5.7, 35.62], [-4.49, -7.22, 35.15], [0.77, -8.46, 35.09], [-0.47, -1.72, 35.04], [-2.97, -3.06, 35.02], [-5.31, -4.57, 34.54], [-0.27, -4.19, 34.24], [-3.11, -9.24, 34.23], [-2.65, -0.38, 33.94], [-5.79, -1.83, 33.79], [-1.4, -7.25, 33.57], [-5.52, -9.64, 33.22], [-3.15, -5.01, 32.97], [-6.3, -6.52, 32.97], [-0.95, -2.42, 32.43], [-3.87, -7.58, 32.3], [-3.64, -2.43, 32.24], [-6.13, -3.84, 31.95], [-0.71, -5.19, 31.85], [0.07, -8.79, 31.9], [-2.29, -9.87, 31.82]], "largest_force_eV_per_A": 0.04}, "run_times": ["structure search with the learned potential PET-MAD and D3 (148 atoms): 389 s on 16 vCPUs (AMD EPYC).", "r²SCAN+rVV10 potentials and edges of a bulk crystal in our DFT code (7 atoms): 10 s on 16 vCPUs (AMD EPYC).", "HSE06 band edges of a bulk crystal in our DFT code (7 atoms): 10 s on 16 vCPUs (AMD EPYC).", "r²SCAN+rVV10 relaxation of a slab in our DFT code, 7 runs (64 to 148 atoms): 72 to 437 s each on 16 vCPUs (AMD EPYC, Intel Xeon).", "r²SCAN+rVV10 single point of a slab in our DFT code, 7 runs (64 to 148 atoms): 57 to 557 s each on 16 vCPUs (AMD EPYC, Intel Xeon)."]}